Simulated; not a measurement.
{"series": "Selective deposition: Mo(cht)(CO)₃ [tricarbonyl(cycloheptatriene)molybdenum] on a layer of SiMe₃(NMe₂) [(dimethylamino)trimethylsilane] on each surface", "what_changes": "the surface", "about": "These values are gathered from the members' own records, and the series may have further members that aren't given here. A pair of members is compared in the methods that have both. The methods disagree on it if two put it in opposite orders, each by more than any stated margin, and it's otherwise too close to tell if one is within that margin. Signs are counted likewise. A percentage is null where the mean size is within the margin. Agreement between methods doesn't show that they're right.", "quantities": [{"quantity": "the whole precursor's adsorption energy on the full layer, in eV", "methods_and_checks": ["Plane-wave PAW DFT on slabs in the DFT code. Learned potentials proposed the structures, r²SCAN+rVV10 converged them, and any other method is a single point on those. Energies have no zero-point terms. Each member has the fastest of its searched reactions, by transition-state theory at 250 °C and 10 Pa, so the sort can change along the series. A product can fall back until its by-product leaves, or until a further step uses it up, which is assumed to take a second. An H atom that splits off an arriving molecule on a metal is assumed not to return. The layer is one packing in a small periodic cell, on an ideal slab, and a missing molecule repeats in every cell. A real layer has a range of gaps, and boundaries and dirt, and can spread aside to make room. A co-reactant can also change it, as by hydrolysing a silane's remaining ligands. So these numbers don't say whether a real film grows. No barrier in a layer has been checked against a measurement. Forty cases on layers were searched again, from another seed and with twice the effort. In r²SCAN+rVV10, 76 bound states moved by 0.06 eV on average (5% of the binding), and three were lower by 0.2 to 0.9 eV. 126 reactions' tops moved by 0.15 eV (13% of their mean distance from the gas's level): 12 were lower by 0.2 to 1.3 eV, and 14 higher by 0.2 to 1.0. So the fastest rate at 250 °C moved over a hundredfold on 17 of 75 faces. Both searches share their potentials and their rules for sites, and can miss the same path. These are calculated steps on ideal slabs, and no forecast of whether or where a film grows, even where the methods agree. A rule that we built on such steps called 22 of 50 published cases of selective deposition rightly (44%), where always saying “no selectivity” gets 25."], "members": [{"member": "amorphous Al₂O₃ with 7.2 OH per nm²", "r²SCAN+rVV10": -0.83, "rev-vdW-DF2": -0.71, "optB88-vdW": -1.02, "HSE06-D3(BJ)": -0.87, "ωB97M-V": -0.89}, {"member": "bare W(110)", "r²SCAN+rVV10": -0.64, "rev-vdW-DF2": -0.54, "optB88-vdW": -0.8}]}, {"quantity": "the energy of the fastest reaction's top on the full layer, from the reactants, in eV", "methods_and_checks": ["Plane-wave PAW DFT on slabs in the DFT code. Learned potentials proposed the structures, r²SCAN+rVV10 converged them, and any other method is a single point on those. Energies have no zero-point terms. Each member has the fastest of its searched reactions, by transition-state theory at 250 °C and 10 Pa, so the sort can change along the series. A product can fall back until its by-product leaves, or until a further step uses it up, which is assumed to take a second. An H atom that splits off an arriving molecule on a metal is assumed not to return. The layer is one packing in a small periodic cell, on an ideal slab, and a missing molecule repeats in every cell. A real layer has a range of gaps, and boundaries and dirt, and can spread aside to make room. A co-reactant can also change it, as by hydrolysing a silane's remaining ligands. So these numbers don't say whether a real film grows. No barrier in a layer has been checked against a measurement. Forty cases on layers were searched again, from another seed and with twice the effort. In r²SCAN+rVV10, 76 bound states moved by 0.06 eV on average (5% of the binding), and three were lower by 0.2 to 0.9 eV. 126 reactions' tops moved by 0.15 eV (13% of their mean distance from the gas's level): 12 were lower by 0.2 to 1.3 eV, and 14 higher by 0.2 to 1.0. So the fastest rate at 250 °C moved over a hundredfold on 17 of 75 faces. Both searches share their potentials and their rules for sites, and can miss the same path. These are calculated steps on ideal slabs, and no forecast of whether or where a film grows, even where the methods agree. A rule that we built on such steps called 22 of 50 published cases of selective deposition rightly (44%), where always saying “no selectivity” gets 25."], "members": [{"member": "amorphous Al₂O₃ with 7.2 OH per nm²", "note": "Mo(cht)(CO)₃ → Mo(cht)(CO)₂* + CO.", "r²SCAN+rVV10": 1.54, "rev-vdW-DF2": 1.82, "optB88-vdW": 1.32, "HSE06-D3(BJ)": 1.4, "ωB97M-V": 1.24}, {"member": "bare W(110)", "note": "Mo(cht)(CO)₃ → C₁₀H₇MoO₃* + H*, by C–H scission. Somewhere on its path inhibitors have moved across the face, with no barrier calculated for that.", "r²SCAN+rVV10": 0.79, "rev-vdW-DF2": 1.06, "optB88-vdW": 0.94}]}, {"quantity": "the whole precursor's adsorption energy on the layer with one molecule missing, in eV", "methods_and_checks": ["Plane-wave PAW DFT on slabs in the DFT code. Learned potentials proposed the structures, r²SCAN+rVV10 converged them, and any other method is a single point on those. Energies have no zero-point terms. Each member has the fastest of its searched reactions, by transition-state theory at 250 °C and 10 Pa, so the sort can change along the series. A product can fall back until its by-product leaves, or until a further step uses it up, which is assumed to take a second. An H atom that splits off an arriving molecule on a metal is assumed not to return. The layer is one packing in a small periodic cell, on an ideal slab, and a missing molecule repeats in every cell. A real layer has a range of gaps, and boundaries and dirt, and can spread aside to make room. A co-reactant can also change it, as by hydrolysing a silane's remaining ligands. So these numbers don't say whether a real film grows. No barrier in a layer has been checked against a measurement. Forty cases on layers were searched again, from another seed and with twice the effort. In r²SCAN+rVV10, 76 bound states moved by 0.06 eV on average (5% of the binding), and three were lower by 0.2 to 0.9 eV. 126 reactions' tops moved by 0.15 eV (13% of their mean distance from the gas's level): 12 were lower by 0.2 to 1.3 eV, and 14 higher by 0.2 to 1.0. So the fastest rate at 250 °C moved over a hundredfold on 17 of 75 faces. Both searches share their potentials and their rules for sites, and can miss the same path. These are calculated steps on ideal slabs, and no forecast of whether or where a film grows, even where the methods agree. A rule that we built on such steps called 22 of 50 published cases of selective deposition rightly (44%), where always saying “no selectivity” gets 25."], "members": [{"member": "amorphous Al₂O₃ with 7.2 OH per nm²", "r²SCAN+rVV10": -1.02, "rev-vdW-DF2": -0.83, "optB88-vdW": -1.19, "HSE06-D3(BJ)": -1.03, "ωB97M-V": -1.1}, {"member": "bare W(110)", "r²SCAN+rVV10": -5.9, "rev-vdW-DF2": -5.24, "optB88-vdW": -5.09}]}, {"quantity": "the energy of the fastest reaction's top on the layer with one molecule missing, from the reactants, in eV", "methods_and_checks": ["Plane-wave PAW DFT on slabs in the DFT code. Learned potentials proposed the structures, r²SCAN+rVV10 converged them, and any other method is a single point on those. Energies have no zero-point terms. Each member has the fastest of its searched reactions, by transition-state theory at 250 °C and 10 Pa, so the sort can change along the series. A product can fall back until its by-product leaves, or until a further step uses it up, which is assumed to take a second. An H atom that splits off an arriving molecule on a metal is assumed not to return. The layer is one packing in a small periodic cell, on an ideal slab, and a missing molecule repeats in every cell. A real layer has a range of gaps, and boundaries and dirt, and can spread aside to make room. A co-reactant can also change it, as by hydrolysing a silane's remaining ligands. So these numbers don't say whether a real film grows. No barrier in a layer has been checked against a measurement. Forty cases on layers were searched again, from another seed and with twice the effort. In r²SCAN+rVV10, 76 bound states moved by 0.06 eV on average (5% of the binding), and three were lower by 0.2 to 0.9 eV. 126 reactions' tops moved by 0.15 eV (13% of their mean distance from the gas's level): 12 were lower by 0.2 to 1.3 eV, and 14 higher by 0.2 to 1.0. So the fastest rate at 250 °C moved over a hundredfold on 17 of 75 faces. Both searches share their potentials and their rules for sites, and can miss the same path. These are calculated steps on ideal slabs, and no forecast of whether or where a film grows, even where the methods agree. A rule that we built on such steps called 22 of 50 published cases of selective deposition rightly (44%), where always saying “no selectivity” gets 25."], "members": [{"member": "amorphous Al₂O₃ with 7.2 OH per nm²", "note": "Mo(cht)(CO)₃ → Mo(cht)(CO)₂* + CO.", "r²SCAN+rVV10": 0.56, "rev-vdW-DF2": 0.87, "optB88-vdW": 0.38, "HSE06-D3(BJ)": 0.68, "ωB97M-V": 0.4}, {"member": "bare W(110)", "note": "Mo(cht)(CO)₃ → C₁₀H₇MoO₃* + H*, by C–H scission, where the product has changes beyond this equation (1 CO parted from the Mo). Somewhere on its path other bonds changed too, or an inhibitor was pushed up.", "r²SCAN+rVV10": -5.27, "rev-vdW-DF2": -4.53, "optB88-vdW": -4.21}]}]}